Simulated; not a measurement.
{"reaction": "MoCl4 + SiH2Cl2 → Mo(SiH2Cl)Cl5", "what": "Oxidative addition in the gas: the metal inserts into the Si–Cl bond of SiH2Cl2.", "about": "One reaction of two uncharged molecules in the gas. The first is a precursor for atomic layer or chemical vapour deposition, a fragment of one or the product of its earlier exchanges, and the other a co-reactant, etchant, by-product or radical that it may meet. Such reactions run where doses overlap, and are only analogues of those on a surface. The reaction was listed by rule, so the same pair may react faster in another way, and its molecules may never have been made. Each is taken as a monomer, though some, such as BH3 and many of Al's, dimerise. Formulas show which atoms are joined, and no multiple bonds.", "method": {"program": "PySCF 2.15.1, in Gaussian basis sets with density fitting. Elements beyond Kr have scalar-relativistic core potentials, and lighter ones no relativity.", "search": "The learned potential OrbMol-v2 searched each molecule's shapes, conformers and spins. It sought the path from random guesses with the bonds half made, and by drawing the free molecules together, and followed each saddle down on both sides. Isomers of one complex are taken to interconvert freely.", "structures": "The lowest few forms of each molecule and the lowest path's saddles were relaxed in ωB97X-D3(BJ), in def2-TZVP with def2-SVP on C and H. So were that path's intermediates, and the reactants' complex and the deepest one where the potential binds them by over 34 kJ/mol, in one whole spin. That functional also gave the harmonic vibrations (by finite differences), the dipoles, the Mayer bond orders and the Hirshfeld charges, whose free atoms are spherical, spin-restricted Hartree–Fock ones."}, "no_result": "No minimum was found in which Mo(SiH2Cl)Cl5 stays as it's written. In ωB97X-D3(BJ) its one start relaxed to a form in which a new Cl–Si bond has formed. So no path was sought.", "run_times": ["search over shapes, conformers and spins, with the learned potential OrbMol-v2, 3 runs (5 to 10 atoms): 13 to 28 s each on 4 vCPUs (AMD EPYC, Intel Xeon).", "ωB97X-D3(BJ) relaxations and vibrations, and single points in four functionals, in PySCF, 2 runs (5 to 10 atoms): 745 to 1,090 s each on 16 vCPUs (AMD EPYC).", "ωB97X-D3(BJ) relaxations and vibrations, and single points in four functionals, in PySCF (5 atoms): 66 s on 4 vCPUs (AMD EPYC)."]}